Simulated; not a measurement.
{"property": "local vibrational modes of a defect", "host": "monoclinic ZrO₂", "formula": "ZrO2", "defect": "an interstitial O", "symbol": "O_i", "charge": "-2", "space_group_of_the_host": "P2_1/c", "series": ["Local modes of an interstitial atom in monoclinic ZrO₂", "Local modes of O_i in monoclinic ZrO₂, by charge", "Local modes of O_i(-2) across hosts"], "method": "Every value is calculated by DFT, and not measured, in the plane-wave PAW program VASP 6.6.1, and is in the meta-GGA r²SCAN unless it's under another method's name. The cell has 144 sites, on the lattice of r²SCAN in our DFT code, with one mean-value k-point, a cutoff of 500 eV and the PAW files O_GW_new and Zr_sv_GW. Its charge has a uniform background, and its forces no correction for that. Each run began with a rough one in PBEsol, from neutral atoms, whose mismatch in charge can set off a BRMIX warning there. The form and spin that it starts from were the lowest at this charge in HSE06, in a search of many sites, shapes and spins in our DFT code, on an earlier build, in which this charge is stable for some Fermi levels. That leaves out states whose carrier spreads into the host's bands. Such a search misses a lower form in about 4% of cases. r²SCAN relaxed that start, and moved the light atom (O#1) by ±0.02 Å along three axes. The other force constants began as the perfect supercell's in r²SCAN, with guessed springs for new bonds. Those that a local mode needs were then calculated, by further moves along it, until at least 95% of it lay along calculated moves. That analysis is by our own code. To compare methods, r²SCAN, the screened hybrid HSE06 and the GGAs PBEsol and RPBE were each set to relax the defect in a cell of 72 sites with one k-point, and to move one light atom there along its stiffest axis. All keep that one lattice. Each method's own would change its values. There is no dispersion term, spin–orbit coupling, temperature or zero-point expansion of the lattice.", "lab_check": "For modes of heavier atoms, r²SCAN passed a check against 45 measured lines in semiconductors, with none in an oxide. It found no mode for one. Its harmonic values of the rest were 2.0% off on average and 9% at worst, and its changes between defects in one host were 8% off, with the right sign in 269 of the 270 that were over 3%. HSE06 was about 2% off, and PBEsol and RPBE 3 to 4% too low. Over both H and heavier atoms, 45 isotope shifts were 4.6% off. Most of the measured lines were read in abstracts, reviews and tables, and no mode in a gap of the host's bands was among them.", "known_error": "Most defects' modes in such crystals differ by under 3% between this cell and a smaller one. But among those for which the smaller was given up, as here, they differed by up to 15%, and no cell larger than this one was tried. Harder PAW files at 950 eV changed 115 defects' modes by 0.5% on average and 7% at most. Moving every atom changed three defects' by at most 0.2%. A mode near a band's edge can count as local in one cell and not in another, and one can be missed if it's weakly localised, above all in a gap, or if it lies mostly on a displaced neighbour. Under 1,000 cm⁻¹ HSE06's values, which come from its forces, are now and then rough. ", "definitions": "A local mode here lies outside the perfect crystal's phonon bands (over 1% above their top, or in a gap and 2.5% clear of them), and has at least 30% of its kinetic energy on the light atoms and their neighbours. The defect's other atoms may have modes of their own, which are given apart, and only where they were calculated and lie over 2% above the bands. The point group is that of the atoms within about 3 Å of the defect, to 0.05 Å. Modes that it makes degenerate are given as one, at their mean, since the cell's shape and its k-points can split them, and can lower the point group too. Wavenumbers are harmonic unless they're called anharmonic, and are for each element's commonest isotope. Whether a mode shows in infrared absorption or Raman scattering isn't calculated. A light atom's force constants and own wavenumbers are with every other atom held, along its three principal axes, and aren't lines of a spectrum. Its quartiles are those of the wavenumbers among which its kinetic energy along that axis is shared once all atoms move. Inside the host's bands these are rough, since they rest mostly on the perfect crystal's force constants, and are no sharp lines. A small v is a vacancy.", "notes": ["A smaller cell, of 72 sites, was tried first and given up. A light atom's bond came out 1.5% off the search's."], "structure_in_r²SCAN": {"shape": "One O lies between the sites, with 3 Zr at 2.09 to 2.21 Å and 5 O at 2.36 to 2.62 Å. Of the host's other atoms, these have drawn together: O–Zr from 3.74 to 2.73 Å.", "point_group": "C1", "atoms_Å": {"O#1": "0.000 0.000 0.000", "Zr#2": "-1.823 0.397 0.931", "Zr#3": "0.632 -1.954 0.521", "Zr#4": "1.065 0.102 -1.933", "O#5": "-0.758 -1.201 1.889", "O#6": "0.162 -1.745 -1.659", "O#7": "-1.091 2.273 0.354", "O#8": "1.906 1.654 -0.645"}, "largest_force_left_eV/Å": 0.008}, "electrons_in_r²SCAN": {"net_spin_μB": 0, "least_gap_within_one_spin_at_the_k_point_eV": 3.77, "energies_of_other_net_spins_above_it_unrelaxed_with_72_sites_and_one_k_point_eV": {"2 μB": 4.05}}, "top_of_the_host's_phonon_bands_in_r²SCAN": "806 cm⁻¹, from the force constants of a perfect cell of 144 sites. Those lack the long-range field of the longest longitudinal optical waves, which may lie higher, or in a gap. Without that field a gap among the optical bands can also close, and a mode in it then isn't listed.", "local_modes": "In r²SCAN none was found about O#1, whose motion is shared among the host's own modes, or only weakly localised.", "light_atoms_in_r²SCAN": [{"atom": "O#1", "neighbours_Å": {"Zr#2": 2.086, "Zr#3": 2.118, "Zr#4": 2.209, "O#5": 2.363, "O#6": 2.413, "O#7": 2.546, "O#8": 2.605}, "principal_axes": [{"axis": "-0.67 0.14 0.73", "force_constant_eV/Å²": 19.1, "own_wavenumber_cm⁻¹": 570, "quartiles_cm⁻¹": [430, 590, 650]}, {"axis": "-0.12 0.95 -0.30", "force_constant_eV/Å²": 16.5, "own_wavenumber_cm⁻¹": 529, "quartiles_cm⁻¹": [430, 550, 610]}, {"axis": "0.73 0.29 0.62", "force_constant_eV/Å²": 6.37, "own_wavenumber_cm⁻¹": 329, "quartiles_cm⁻¹": [200, 270, 370]}]}], "own_wavenumber_of_O#1_along_its_stiffest_axis": {"by_method_with_72_sites_and_one_k_point_cm⁻¹": {"r²SCAN": 550, "HSE06": 562, "PBEsol": 538, "RPBE": 536}, "methods'_range_as_%_of_their_mean": 4.8}, "bonds_by_method_with_72_sites_and_one_k_point_Å": {"mean from O#1 to Zr#2 and Zr#3": {"r²SCAN": 2.121, "HSE06": 2.113, "PBEsol": 2.117, "RPBE": 2.122}}, "host_crystal": {"primitive_cell_Å": ["5.1534 0.0000 -0.0098", "0.0000 5.2249 0.0000", "-0.8617 0.0000 5.2606"], "supercell_matrices": {"144 sites": [[-1, -2, -1], [1, -2, 1], [-2, 1, 1]], "72 sites": [[-1, 1, 1], [-1, -1, 1], [1, 0, 2]]}}, "run_times": ["r²SCAN relaxation, force constants and local modes, in VASP, in the small cell (73 atoms): 2,042 s on 16 vCPUs (AMD EPYC).", "r²SCAN relaxation, force constants and local modes, in VASP, in the main cell (145 atoms): 2,669 s on 16 vCPUs (AMD EPYC).", "r²SCAN relaxation and displacements, in VASP, in the small cell (73 atoms): 1,733 s on 16 vCPUs (AMD EPYC).", "HSE06 relaxation and displacements, in VASP, in the small cell (73 atoms): 2,949 s on 32 vCPUs (AMD EPYC).", "PBEsol relaxation and displacements, in VASP, in the small cell (73 atoms): 390 s on 16 vCPUs (AMD EPYC).", "RPBE relaxation and displacements, in VASP, in the small cell (73 atoms): 615 s on 16 vCPUs (AMD EPYC).", "r²SCAN single point at another spin, in VASP, in the small cell (73 atoms): 219 s on 16 vCPUs (AMD EPYC)."]}